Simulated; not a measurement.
{"material": "P-3m1 Sc₂C(01-11) on R-3m KLaTe₂(01-12)", "family": "metals on semiconductors and insulators", "design": {"substrate": "KLaTe2", "film": "Sc2C", "fit": 1}, "method": "One abrupt interface between two stoichiometric slabs in vacuum, at 0 K, with the film strained to the substrate. Indices are on the axes of each space group's standard setting. Each crystal was relaxed beforehand in r²SCAN+rVV10 in VASP. The learned potential PET-MAD ranked its faces and endings, and with D3 chose the arrangement, and but for magnetic metals and some other magnets set the film's thinning and inner displacements and each slab's far face, which DFT holds as they are. r²SCAN+rVV10 in our DFT code (PAW, 480 eV, dipole correction) relaxed up to 6 Å on each side of the interface, and the same atoms of each slab alone, for up to three pairs of endings. The values are those of the pair with the highest work of separation less the cost of its two cuts, which is the potential's less what the bare slabs gain in DFT. Band edges are those of the unstrained bulk crystals in HSE06, plus any spin–orbit shift from r²SCAN in VASP, lined up by the atoms' potentials in each slab's middle, and followed to the interface along any field there.", "check_against_measurements": {"summary": "The barriers were compared with published measurements on 249 pairs, whatever face was measured and with a pair's two barriers related by its measured gap, and were 0.45 eV off for electrons and 0.53 for holes (root mean square), with the largest misses on wide gaps. Their differences between two substrates under one metal beat predicting none, though for electrons only narrowly without the gaps of over 5 eV, but those between two metals on one substrate didn't: they were 0.44 eV off against 0.38, though 70% of those measured at 0.2 eV or more had the right sign. The works were compared with those of 62 pairs, mostly from liquid drops on ceramics or glass and then raised by 28% (the median by which the solid metals' calculated surface energies exceed their liquids' measured surface tensions), and were 0.76 J/m² too high on average, most of all on nitrides, SiC and diamond, and their differences were worse than predicting none (1.04 against 0.54 J/m²). The dipole is unchecked. Where two metals' barriers were calculated to differ by 0.65 eV or more, the measured difference was typically a third of that, so a ranking of metals is the calculation's, and may not hold in real contacts. The 25 electron barriers that were calculated at 0.6 eV or less, with 1.5 eV or more for holes, were 0.5 eV too low on average. About a fifth of the library was added after this comparison: most of its magnets, ordered alloys and semimetals, every crystal of over 24 atoms, and those with Pr, Nd or a noble gas. Eleven electron barriers with those metals, seven of them Cr's, were then 0.77 eV off, or 0.43 without Cr on BN, which was 2.2 eV too low. Three more were stopped unfinished.", "properties": {"electron barrier": {"bar": "missed, with an error in a change of substrate of 0.63 eV, against a bar of 0.40 and 1.31 for predicting no change", "least_change_taken_as_resolved": "0.65 eV"}, "hole barrier": {"bar": "missed, with an error in a change of substrate of 0.80 eV, against a bar of 0.40 and 1.71 for predicting no change", "least_change_taken_as_resolved": "0.8 eV"}}, "failed": {"a barrier's change between two metals on one substrate": "an error of 0.44 eV, against a bar of 0.40 and 0.38 for predicting no change", "work of separation": "an error in a change of 1.04 J/m², against a bar of 0.45 and 0.54 for predicting no change"}}, "known_limit": "Against measurements of liquid metals on crystals with a gap, this method's works of separation did worse than predicting no change. They are those of ideal, clean faces, and can be many times the measured ones, above all on diamond, SiC and nitrides. Our DFT code often warns that a k-mesh, which is shifted off Γ, lacks the crystal's symmetry. For 107 bulk crystals with that warning, the HSE06 gaps were within 0.1 eV of VASP's. Its effect on the slabs is untested.", "warnings": ["Nothing tests how far the two crystals would react in time, or whether this interface could be grown. Other faces, endings or oxygen contents can give very different values."], "caution": "Some of these results are doubtful; see the notes after them.", "substrate": {"formula": "KLaTe2", "space_group": "R-3m", "lattice_lengths_A": [4.692, 4.692, 24.261], "face": "(01-12)", "cells_in_the_ending": 1, "outer_planes_before_relaxing": "Te, KLa at 1.8 Å (the cut goes through a plane of Te₂, and leaves it partly filled, with Te)", "on_the_relaxed_bare_face": "each element's outermost atom lies at a depth of 0.0 Å for Te, 1.7 Å for K and 1.8 Å for La", "hse06_gap_eV": 1.96, "r2scan_rvv10_gap_without_spin_orbit_coupling_eV": 1.93, "spin_orbit_coupling_included": true, "bare_ionisation_energy_eV": 5.99, "bare_electron_affinity_eV": 4.03}, "film": {"formula": "Sc2C", "space_group": "P-3m1", "lattice_lengths_A": [3.322, 3.322, 5.645], "face": "(01-11)", "cells_in_the_ending": 1, "outer_planes_before_relaxing": "ScC, Sc at 0.6 Å, ScC at 2.7 Å", "on_the_relaxed_bare_face": "each element's outermost atom lies at a depth of 0.0 Å for Sc and 0.4 Å for C", "note": "The lattice lengths are the unstrained crystal's, and the bare levels the strained film's.", "bare_work_function_eV": 3.27}, "fit": "6 cells of Sc₂C(01-11) on 3 of KLaTe₂(01-12), with [2-1-10] along [20-2-1], in 120.0 Å² and 150 atoms; the film is strained by −1.3% and −3.7% in the plane and +1.7% along its normal", "values": {"electron_barrier_eV": 0.24, "hole_barrier_eV": 1.72, "work_of_separation_J_per_m2": 0.94, "shortest_distance_across_A": 2.6, "interface_dipole_eV": -1.0}, "standard_errors": {}, "definitions": {"electron_barrier_eV": "The substrate's conduction edge less the Fermi level.", "hole_barrier_eV": "The Fermi level less the substrate's valence edge.", "work_of_separation_J_per_m2": "The energy to part the interface into two relaxed slabs, with the film still strained.", "shortest_distance_across_A": "The shortest distance between an atom of the substrate and one of the film.", "interface_dipole_eV": "How far joining raises the film's levels against the substrate's, from where a common vacuum level puts them."}, "search": ["the learned potential PET-MAD, with D3's dispersion, relaxed 32 placings, and has a work of separation of 1.04 J/m² for this one", "KLaTe₂ ends, before relaxing and in one cell of its face, in Te, KLa at 1.8 Å (the cut goes through a plane of Te₂, and leaves it partly filled, with Te)", "Sc₂C ends, before relaxing and in one cell of its face, in ScC, Sc at 0.6 Å, ScC at 2.7 Å"], "other_endings": [], "bonding": "shortest distance across 2.60 Å (C–La, the film's atom first); contacts within 1.17 times their covalent radii and 0.7 Å of both atoms' shortest: C–La 0.8 per nm² at 2.60 Å, Sc–Te 7.5 per nm² at 2.85–3.07 Å, Sc–K 1.7 per nm² at 3.56–3.86 Å", "structure": {"cell_A": [[4.692, 8.529, 0.0], [-9.383, 8.529, 0.0], [0.0, 0.0, 44.8]], "symbols": "Te K La Te Te K La Te Te K La Te Te K La Te Te K La Te Te K La Te Te K La Te Te K La Te Te K La Te Te K La Te Te K La Te Te K La Te Te K La Te Te K La Te Te K La Te Sc C Sc Sc C Sc Sc C Sc Sc C Sc Sc C Sc Sc C Sc Sc C Sc Sc C Sc Sc C Sc Sc C Sc Sc C Sc Sc C Sc Sc C Sc Sc C Sc Sc C Sc Sc C Sc Sc C Sc Sc C Sc Sc C Sc Sc C Sc Sc C Sc Sc C Sc Sc C Sc Sc C Sc Sc C Sc Sc C Sc Sc C Sc Sc C Sc Sc C Sc Sc C Sc", "substrate_atoms": 60, "positions_from_the_learned_potential_A": [[-0.0, 8.81, 6.73], [-4.69, 11.82, 8.46], [-7.04, 7.9, 8.49], [-4.69, 14.9, 10.29], [-2.35, 10.28, 10.55], [-2.35, 13.19, 12.33], [-4.69, 8.92, 12.33], [-7.04, 7.66, 14.18], [-0.0, 11.47, 14.33], [-4.69, 14.48, 16.18], [-2.35, 10.21, 16.18], [-4.69, 8.95, 18.03], [-2.35, 12.76, 18.18], [-7.04, 7.24, 20.03], [-4.69, 11.5, 20.03], [-2.38, 10.31, 22.04], [-4.77, 5.45, 22.33], [-4.74, 8.38, 24.05], [-1.73, 12.26, 24.66], [-4.75, 11.48, 25.38], [-4.69, 8.81, 6.73], [-0.0, 3.29, 8.46], [2.34, 7.9, 8.49], [-0.0, 6.37, 10.29], [-7.04, 10.28, 10.55], [2.35, 4.66, 12.33], [-0.0, 0.39, 12.33], [2.35, 7.66, 14.18], [-4.69, 11.47, 14.33], [0.0, 5.95, 16.18], [-7.04, 10.21, 16.18], [0.0, 0.43, 18.03], [-7.04, 12.76, 18.18], [2.35, 7.24, 20.03], [0.0, 2.97, 20.03], [-7.1, 10.3, 22.08], [-4.74, 14.11, 22.26], [4.41, 8.64, 24.04], [2.25, 4.42, 23.85], [-0.28, 5.96, 25.46], [-0.0, 0.28, 6.73], [-0.0, 11.82, 8.46], [-2.35, 7.9, 8.49], [-4.69, 6.37, 10.29], [2.34, 10.28, 10.55], [-2.35, 4.66, 12.33], [-0.0, 8.92, 12.33], [-2.35, 7.66, 14.18], [-0.0, 2.94, 14.33], [-4.69, 5.95, 16.18], [2.35, 10.21, 16.18], [0.0, 8.95, 18.03], [-2.35, 4.23, 18.18], [-2.35, 7.24, 20.03], [-0.0, 11.5, 20.03], [2.39, 10.23, 21.73], [0.04, 5.54, 21.76], [0.0, 8.44, 23.26], [-2.22, 4.29, 23.56], [1.45, 10.45, 25.38], [-4.54, 6.45, 38.07], [-8.8, 8.64, 37.7], [-6.66, 9.32, 37.46], [-8.96, 8.72, 35.47], [-6.81, 9.4, 35.21], [-6.26, 7.25, 34.9], [-7.05, 9.53, 32.95], [-6.48, 7.38, 32.62], [-4.36, 8.07, 32.3], [-6.72, 7.52, 30.37], [-4.59, 8.19, 30.07], [0.67, 1.77, 29.76], [-4.79, 8.3, 27.83], [-2.65, 8.97, 27.58], [-8.38, 8.26, 27.33], [0.16, 2.19, 38.07], [-4.11, 4.37, 37.7], [-1.97, 5.06, 37.46], [-4.26, 4.46, 35.47], [-2.12, 5.14, 35.21], [-1.57, 2.98, 34.9], [-2.36, 5.26, 32.95], [-1.79, 3.11, 32.62], [0.33, 3.8, 32.3], [-2.01, 3.24, 30.33], [0.13, 3.93, 30.02], [-4.03, 6.03, 29.79], [-0.03, 4.0, 27.74], [2.15, 4.66, 27.51], [-3.79, 4.05, 27.29], [-1.41, 12.14, 38.07], [-5.67, 14.32, 37.7], [-3.53, 15.01, 37.46], [-5.83, 14.41, 35.47], [-3.69, 15.09, 35.21], [-3.13, 12.93, 34.9], [-3.92, 15.21, 32.95], [-3.35, 13.06, 32.62], [-1.23, 13.75, 32.3], [-3.59, 13.2, 30.37], [-1.46, 13.88, 30.05], [3.81, 7.43, 29.73], [-1.69, 14.06, 27.82], [-4.25, 6.16, 27.54], [-5.22, 13.94, 27.14], [3.28, 7.87, 38.07], [-0.98, 10.06, 37.7], [1.16, 10.74, 37.46], [-1.14, 10.14, 35.47], [1.0, 10.82, 35.21], [1.56, 8.67, 34.9], [0.77, 10.95, 32.95], [1.34, 8.8, 32.62], [3.46, 9.49, 32.3], [1.11, 8.92, 30.32], [3.24, 9.61, 30.04], [-0.92, 11.73, 29.73], [3.06, 9.69, 27.75], [0.48, 1.83, 27.51], [-0.66, 9.73, 27.24], [-2.97, 9.3, 38.07], [-7.24, 11.48, 37.7], [-5.1, 12.16, 37.46], [-7.39, 11.56, 35.47], [-5.25, 12.24, 35.21], [-4.7, 10.09, 34.9], [-5.48, 12.37, 32.95], [-4.92, 10.22, 32.62], [-2.8, 10.91, 32.3], [-5.16, 10.35, 30.37], [-3.02, 11.05, 30.06], [2.26, 4.6, 29.74], [-3.28, 11.13, 27.83], [-1.23, 11.9, 27.26], [-6.84, 11.06, 27.28], [1.72, 5.03, 38.07], [-2.55, 7.22, 37.7], [-0.4, 7.9, 37.46], [-2.7, 7.3, 35.47], [-0.56, 7.98, 35.21], [-0.01, 5.83, 34.9], [-0.79, 8.1, 32.95], [-0.23, 5.96, 32.62], [1.9, 6.65, 32.3], [-0.43, 6.08, 30.34], [1.69, 6.76, 30.01], [-2.46, 8.88, 29.8], [1.55, 6.82, 27.7], [3.65, 7.53, 27.47], [-2.19, 6.86, 27.34]], "relaxed_positions_A": [[-0.0, 8.81, 6.73], [-4.69, 11.82, 8.46], [-7.04, 7.9, 8.49], [-4.69, 14.9, 10.29], [-2.35, 10.28, 10.55], [-2.35, 13.19, 12.33], [-4.69, 8.92, 12.33], [-7.04, 7.66, 14.18], [0.0, 11.47, 14.33], [-4.69, 14.48, 16.18], [-2.35, 10.21, 16.18], [-4.69, 8.95, 18.03], [-2.35, 12.76, 18.18], [-7.04, 7.24, 20.03], [-4.69, 11.5, 20.03], [-2.38, 10.37, 21.99], [-4.68, 5.42, 22.3], [-4.74, 8.39, 23.99], [-1.69, 12.36, 24.75], [-4.73, 11.5, 25.35], [-4.69, 8.81, 6.73], [-0.0, 3.29, 8.46], [2.34, 7.9, 8.49], [-0.0, 6.37, 10.29], [-7.04, 10.28, 10.55], [2.35, 4.66, 12.33], [0.0, 0.39, 12.33], [2.35, 7.66, 14.18], [-4.69, 11.47, 14.33], [0.0, 5.95, 16.18], [-7.04, 10.21, 16.18], [0.0, 0.43, 18.03], [-7.04, 12.76, 18.18], [2.35, 7.24, 20.03], [0.0, 2.97, 20.03], [-7.1, 10.31, 22.03], [-4.78, 14.1, 22.14], [4.44, 8.57, 23.97], [2.26, 4.44, 23.82], [-0.16, 6.04, 25.43], [-0.0, 0.28, 6.73], [-0.0, 11.82, 8.46], [-2.35, 7.9, 8.49], [-4.69, 6.37, 10.29], [2.34, 10.28, 10.55], [-2.35, 4.66, 12.33], [0.0, 8.92, 12.33], [-2.35, 7.66, 14.18], [0.0, 2.94, 14.33], [-4.69, 5.95, 16.18], [2.35, 10.21, 16.18], [0.0, 8.95, 18.03], [-2.35, 4.23, 18.18], [-2.35, 7.24, 20.03], [0.0, 11.5, 20.03], [2.39, 10.2, 21.7], [0.05, 5.53, 21.74], [-0.05, 8.44, 23.19], [-2.16, 4.24, 23.67], [1.35, 10.39, 25.35], [-4.48, 6.43, 38.13], [-8.74, 8.62, 37.76], [-6.6, 9.3, 37.51], [-8.9, 8.7, 35.53], [-6.76, 9.38, 35.26], [-6.2, 7.23, 34.96], [-6.99, 9.51, 33.0], [-6.42, 7.36, 32.68], [-4.3, 8.05, 32.35], [-6.68, 7.51, 30.43], [-4.57, 8.18, 30.1], [0.67, 1.76, 29.76], [-4.79, 8.29, 27.85], [-2.67, 8.94, 27.57], [-8.4, 8.23, 27.29], [0.21, 2.17, 38.13], [-4.05, 4.35, 37.76], [-1.91, 5.04, 37.51], [-4.21, 4.44, 35.53], [-2.07, 5.12, 35.26], [-1.51, 2.96, 34.96], [-2.3, 5.24, 33.0], [-1.73, 3.09, 32.68], [0.39, 3.79, 32.35], [-1.99, 3.23, 30.38], [0.14, 3.91, 30.05], [-4.01, 6.03, 29.8], [-0.04, 4.01, 27.74], [2.13, 4.64, 27.51], [-3.78, 4.04, 27.25], [-1.35, 12.12, 38.13], [-5.62, 14.3, 37.76], [-3.48, 14.99, 37.51], [-5.77, 14.39, 35.53], [-3.63, 15.07, 35.26], [-3.08, 12.91, 34.96], [-3.86, 15.19, 33.0], [-3.3, 13.04, 32.68], [-1.18, 13.74, 32.35], [-3.55, 13.18, 30.41], [-1.44, 13.86, 30.08], [3.81, 7.43, 29.75], [-1.7, 14.06, 27.84], [-4.26, 6.13, 27.57], [-5.22, 13.92, 27.15], [3.34, 7.86, 38.13], [-0.92, 10.04, 37.76], [1.22, 10.72, 37.51], [-1.08, 10.12, 35.53], [1.06, 10.8, 35.26], [1.62, 8.65, 34.96], [0.83, 10.93, 33.0], [1.39, 8.78, 32.68], [3.52, 9.47, 32.35], [1.14, 8.91, 30.38], [3.25, 9.6, 30.06], [-0.9, 11.73, 29.75], [3.04, 9.69, 27.77], [0.47, 1.83, 27.5], [-0.67, 9.72, 27.25], [-2.92, 9.28, 38.13], [-7.18, 11.46, 37.76], [-5.04, 12.14, 37.51], [-7.34, 11.54, 35.53], [-5.19, 12.22, 35.26], [-4.64, 10.07, 34.96], [-5.43, 12.35, 33.0], [-4.86, 10.2, 32.68], [-2.74, 10.89, 32.35], [-5.11, 10.34, 30.43], [-2.98, 11.03, 30.08], [2.26, 4.59, 29.75], [-3.28, 11.12, 27.85], [-1.24, 11.89, 27.27], [-6.84, 11.05, 27.27], [1.78, 5.01, 38.13], [-2.49, 7.2, 37.76], [-0.35, 7.88, 37.51], [-2.64, 7.28, 35.53], [-0.5, 7.96, 35.26], [0.05, 5.81, 34.96], [-0.74, 8.08, 33.0], [-0.17, 5.94, 32.68], [1.95, 6.63, 32.35], [-0.41, 6.06, 30.39], [1.71, 6.74, 30.05], [-2.44, 8.86, 29.79], [1.54, 6.81, 27.74], [3.64, 7.51, 27.49], [-2.22, 6.83, 27.26]], "largest_force_eV_per_A": 0.043}, "notes_on_the_results": {"warnings": ["KLaTe₂'s bare levels, and so the dipole, are those of its partly filled plane, and may be far from a real surface's. So may the line-up, where the crystals hardly bond.", "The joined cell has rearranged, moving an atom of Te in KLaTe₂ by 3.1 Å, and another search could end elsewhere."]}, "run_times": ["structure search with the learned potential PET-MAD and D3 (150 atoms): 215 s on 16 vCPUs (AMD EPYC).", "r²SCAN+rVV10 potentials and edges of a bulk crystal in our DFT code (4 atoms): 5 s on 16 vCPUs (AMD EPYC).", "HSE06 band edges of a bulk crystal in our DFT code (4 atoms): 9 s on 16 vCPUs (AMD EPYC).", "r²SCAN+rVV10 relaxation of a slab in our DFT code, 3 runs (60 to 150 atoms): 104 to 780 s each on 16 vCPUs (Intel Xeon).", "r²SCAN+rVV10 single point of a slab in our DFT code (150 atoms): 393 s on 60 vCPUs (Intel Xeon).", "r²SCAN+rVV10 single point of a slab in our DFT code, 2 runs (60 to 90 atoms): 79 to 141 s each on 16 vCPUs (AMD EPYC)."]}